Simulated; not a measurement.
{"formula": "Ti5Rh2In4", "space_group": "Pbam", "property": "plasma frequency and Fermi velocity", "method": {"name": "r²SCAN", "program": "The DFT code and BoltzTraP2 26.3.1", "known_error": "In our tests on 28 metals, its plasma frequencies missed the measured ones by 13% in the median and were mostly too high, most of all in the magnets Fe and FeSn, at 1.7 and 2.6 times the measured."}, "notes": ["BoltzTraP2 interpolated the bands from 265 irreducible k-points. The sums over the Fermi surface are at 300 K, without spin–orbit coupling. The plasma frequency is Drude's, unscreened. All electrons are taken to have one mean free path λ, which isn't calculated. Correlations that make electrons heavier are left out."], "values": {"plasma_frequency_eV": 2.43, "rms_fermi_velocity_1e5_m_per_s": 2.92, "resistivity_times_mean_free_path_1e-16_ohm_m2": 27.1, "lowest_plasma_frequency_eV": 1.52, "highest_plasma_frequency_eV": 3.53, "resistivity_times_mean_free_path_along_best_axis_1e-16_ohm_m2": 15.0, "resistivity_times_mean_free_path_along_worst_axis_1e-16_ohm_m2": 48.3}, "structure": {"cell": {"a": 7.307, "b": 17.003, "c": 3.152}, "sites": [["Ti", "2a", 0, 0, 0], ["Ti", "4g", 0.1535, 0.4196, 0], ["Ti", "4g", 0.2238, 0.7224, 0], ["Rh", "4h", 0.0667, 0.3074, 0.5], ["In", "4h", 0.0475, 0.8511, 0.5], ["In", "4h", 0.1876, 0.5652, 0.5]], "relaxed_in": "r²SCAN", "starting_structure": "a guess, made by putting other elements into another crystal's structure, and relaxing or resizing it with learned potentials"}, "ground_state": {"method": "r²SCAN", "program": "dft", "energy_above_hull_meV_per_atom": 0, "magnetic_order": "none"}, "notes_on_the_results": {"notes": ["The plasma frequency is 3.53 eV along c, 1.71 along a and 1.52 along b, with a root mean square of 2.43. On their own k-mesh, these sums have 0.47 states per eV and atom at the Fermi level.", "The resistivity times λ is 15.0 × 10⁻¹⁶ Ω m² along c, 43.3 along a and 48.3 along b, with a harmonic mean of 27.1."]}, "run_times": {"this_property": ["r²SCAN single point with band energies, 5 runs (22 atoms, 120 k-points): from 20 s (bands at 51 k-points) to 1.9 min (bands at 320 k-points) on 16 vCPUs, summing to 4.6 min.", "BoltzTraP2, band interpolation and Boltzmann transport, 3 runs (22 atoms, 12 bands): from 3 s (51 irreducible k-points) to 4 s (265 irreducible k-points) on 4 vCPUs (Intel Xeon), summing to 10 s.", "Together these used 75 vCPU-minutes."]}}